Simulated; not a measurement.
{"series": "Adsorption of BMe3 on monoclinic HfO₂(-111)", "what_changes": "how the surface is ended", "about": "These values are gathered from the members' own records, and the series may have further members that aren't given here. A pair of members is compared in the methods that have both. The methods disagree on it if two put it in opposite orders, each by more than any stated margin, and it's otherwise too close to tell if one is within that margin. Signs are counted likewise. A percentage is null where the mean size is within the margin. Agreement between methods doesn't show that they're right.", "quantities": [{"quantity": "adsorption energy, in eV", "methods_and_checks": ["Plane-wave PAW DFT, with one adsorbate in a periodic slab's cell. A learned potential proposed the poses, r²SCAN+rVV10 relaxed the best, and the other functionals took its lowest structure, which they relaxed again on metals and left as it was elsewhere, so another form may be lower in them. Each value is for the lowest structure found in which the adsorbate stays whole, counted from the clean slab and the free adsorbate, and is negative for binding. A member that reacted in every start, or in effect in its lowest structure, is missing. Reactions weren't searched for and no barrier was calculated, so a member with no remark on a lower product may be only metastable too. Members can also differ in their cell, as each one's coverage shows, and unlike surfaces in their slab's thickness and in how fully they're ended."], "members": [{"member": "bare monoclinic HfO₂(-111)", "note": "0.8 per nm²; B bonded to the surface's O at 1.59 Å; its class is unchecked against measurements", "r²SCAN+rVV10": -1.38, "rev-vdW-DF2": -1.06, "RPBE-D3": -0.87, "HSE06-D3": -1.5, "ωB97M-V": -1.42}, {"member": "fluorinated monoclinic HfO₂(-111), with 18.3 F per nm²", "note": "0.8 per nm²; no bond to the surface; counted from a metastable form of the clean slab; its class is unchecked against measurements", "r²SCAN+rVV10": -0.43, "rev-vdW-DF2": -0.32, "RPBE-D3": -0.33, "HSE06-D3": -0.47, "ωB97M-V": -0.46}, {"member": "hydroxylated monoclinic HfO₂(-111), with 2.3 terminal OH and 2.3 bridging OH per nm²", "note": "0.8 per nm²; B bonded to the surface's O at 1.64 Å; its class is unchecked against measurements", "r²SCAN+rVV10": -0.94, "rev-vdW-DF2": -0.76, "RPBE-D3": -0.76, "HSE06-D3": -1.04, "ωB97M-V": -1.0}], "agreement": {"margin": 0.05, "all methods": {"on_each_member's_sign": {"agree": 3, "disagree": 0}, "on_each_pair's_order": {"agree": 3, "disagree": 0}}, "rev-vdW-DF2 against r²SCAN+rVV10": {"on_each_member's_sign": {"agree": 3, "disagree": 0}, "on_each_pair's_order": {"agree": 3, "disagree": 0}, "mean_difference": 0.203, "mean_absolute_difference_as_percent_of_the_mean_size": 22.2, "mean_absolute_difference_in_changes_between_members_as_percent_of_their_mean_size": 22.1}, "RPBE-D3 against r²SCAN+rVV10": {"on_each_member's_sign": {"agree": 3, "disagree": 0}, "on_each_pair's_order": {"agree": 3, "disagree": 0}, "mean_difference": 0.263, "mean_absolute_difference_as_percent_of_the_mean_size": 28.7, "mean_absolute_difference_in_changes_between_members_as_percent_of_their_mean_size": 43.2}, "HSE06-D3 against r²SCAN+rVV10": {"on_each_member's_sign": {"agree": 3, "disagree": 0}, "on_each_pair's_order": {"agree": 3, "disagree": 0}, "mean_difference": -0.0867, "mean_absolute_difference_as_percent_of_the_mean_size": 9.5, "mean_absolute_difference_in_changes_between_members_as_percent_of_their_mean_size": 8.4}, "ωB97M-V against r²SCAN+rVV10": {"on_each_member's_sign": {"agree": 3, "disagree": 0}, "on_each_pair's_order": {"agree": 3, "disagree": 0}, "mean_difference": -0.0433, "mean_absolute_difference_as_percent_of_the_mean_size": 4.7, "mean_absolute_difference_in_changes_between_members_as_percent_of_their_mean_size": 3.2}}}]}